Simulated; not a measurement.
{"material": "Fm-3m Cu(111) on Fm-3m LaP(100)", "family": "metals on semiconductors and insulators", "design": {"substrate": "LaP", "film": "Cu", "fit": 1}, "method": "One abrupt interface between two stoichiometric slabs in vacuum, at 0 K, with the film strained to the substrate. Indices are on the axes of each space group's standard setting. Each crystal was relaxed beforehand in r²SCAN+rVV10 in VASP. The learned potential PET-MAD ranked its faces and endings, and with D3 chose the arrangement, and but for magnetic metals and some other magnets set the film's thinning and inner displacements and each slab's far face, which DFT holds as they are. r²SCAN+rVV10 in our DFT code (PAW, 480 eV, dipole correction) relaxed up to 6 Å on each side of the interface, and the same atoms of each slab alone, for up to three pairs of endings. The values are those of the pair with the highest work of separation less the cost of its two cuts, which is the potential's less what the bare slabs gain in DFT. Band edges are those of the unstrained bulk crystals in HSE06, plus any spin–orbit shift from r²SCAN in VASP, lined up by the atoms' potentials in each slab's middle, and followed to the interface along any field there.", "check_against_measurements": {"summary": "The barriers were compared with published measurements on 249 pairs, whatever face was measured and with a pair's two barriers related by its measured gap, and were 0.45 eV off for electrons and 0.53 for holes (root mean square), with the largest misses on wide gaps. Their differences between two substrates under one metal beat predicting none, though for electrons only narrowly without the gaps of over 5 eV, but those between two metals on one substrate didn't: they were 0.44 eV off against 0.38, though 70% of those measured at 0.2 eV or more had the right sign. The works were compared with those of 62 pairs, mostly from liquid drops on ceramics or glass and then raised by 28% (the median by which the solid metals' calculated surface energies exceed their liquids' measured surface tensions), and were 0.76 J/m² too high on average, most of all on nitrides, SiC and diamond, and their differences were worse than predicting none (1.04 against 0.54 J/m²). The dipole is unchecked. Where two metals' barriers were calculated to differ by 0.65 eV or more, the measured difference was typically a third of that, so a ranking of metals is the calculation's, and may not hold in real contacts. The 25 electron barriers that were calculated at 0.6 eV or less, with 1.5 eV or more for holes, were 0.5 eV too low on average. About a fifth of the library was added after this comparison: most of its magnets, ordered alloys and semimetals, every crystal of over 24 atoms, and those with Pr, Nd or a noble gas. Eleven electron barriers with those metals, seven of them Cr's, were then 0.77 eV off, or 0.43 without Cr on BN, which was 2.2 eV too low. Three more were stopped unfinished.", "properties": {"electron barrier": {"bar": "missed, with an error in a change of substrate of 0.63 eV, against a bar of 0.40 and 1.31 for predicting no change", "least_change_taken_as_resolved": "0.65 eV"}, "hole barrier": {"bar": "missed, with an error in a change of substrate of 0.80 eV, against a bar of 0.40 and 1.71 for predicting no change", "least_change_taken_as_resolved": "0.8 eV"}}, "failed": {"a barrier's change between two metals on one substrate": "an error of 0.44 eV, against a bar of 0.40 and 0.38 for predicting no change", "work of separation": "an error in a change of 1.04 J/m², against a bar of 0.45 and 0.54 for predicting no change"}}, "warnings": ["Nothing tests how far the two crystals would react in time, or whether this interface could be grown. Other faces, endings or oxygen contents can give very different values."], "caution": "Some of these results are doubtful; see the notes after them.", "substrate": {"formula": "LaP", "space_group": "Fm-3m", "lattice_lengths_A": [6.05, 6.05, 6.05], "face": "(100)", "cells_in_the_ending": 1, "outer_planes_before_relaxing": "LaP, LaP at 3.0 Å", "on_the_relaxed_bare_face": "each element's outermost atom lies at a depth of 0.0 Å for P and 0.0 Å for La", "hse06_gap_eV": 0.07, "r2scan_rvv10_gap_without_spin_orbit_coupling_eV": 0.05, "spin_orbit_coupling_included": true, "bare_ionisation_energy_eV": 3.97, "bare_electron_affinity_eV": 3.9}, "film": {"formula": "Cu", "space_group": "Fm-3m", "lattice_lengths_A": [3.569, 3.569, 3.569], "face": "(111)", "cells_in_the_ending": 1, "outer_planes_before_relaxing": "Cu, Cu at 2.1 Å", "note": "The lattice lengths are the unstrained crystal's, and the bare levels the strained film's.", "bare_work_function_eV": 4.98}, "fit": "10 cells of Cu(111) on 3 of LaP(100), with [1-21] along [011], in 54.9 Å² and 108 atoms; the film is strained by +1.7% and −2.1% in the plane and +0.2% along its normal", "values": {"electron_barrier_eV": -0.43, "hole_barrier_eV": 0.5, "work_of_separation_J_per_m2": 1.76, "shortest_distance_across_A": 2.38, "interface_dipole_eV": 1.5}, "standard_errors": {"electron_barrier_eV": 0.43, "hole_barrier_eV": 0.43, "interface_dipole_eV": 0.43}, "definitions": {"electron_barrier_eV": "The substrate's conduction edge less the Fermi level.", "hole_barrier_eV": "The Fermi level less the substrate's valence edge.", "work_of_separation_J_per_m2": "The energy to part the interface into two relaxed slabs, with the film still strained.", "shortest_distance_across_A": "The shortest distance between an atom of the substrate and one of the film.", "interface_dipole_eV": "How far joining raises the film's levels against the substrate's, from where a common vacuum level puts them.", "standard_errors": "Rough allowances for tied endings, a field in a slab, charge in r²SCAN's bands or a semimetal's gap on the k-mesh. They aren't statistical, and leave out the method's own error."}, "search": ["the learned potential PET-MAD, with D3's dispersion, relaxed 32 placings, and has a work of separation of 1.96 J/m² for this one", "LaP ends, before relaxing and in one cell of its face, in LaP, LaP at 3.0 Å"], "other_endings": [], "bonding": "shortest distance across 2.38 Å (Cu–P, the film's atom first); contacts within 1.17 times their covalent radii and 0.7 Å of both atoms' shortest: Cu–P 12.8 per nm² at 2.38–2.68 Å, Cu–La 12.8 per nm² at 2.86–3.02 Å", "structure": {"cell_A": [[4.278, 0.0, 0.0], [0.0, 12.833, 0.0], [0.0, 0.0, 48.0]], "symbols": "La P La P La P La P La P La P La P La P La P La P La P La P La P La P La P La P La P La P La P La P La P La P La P La P Cu Cu Cu Cu Cu Cu Cu Cu Cu Cu Cu Cu Cu Cu Cu Cu Cu Cu Cu Cu Cu Cu Cu Cu Cu Cu Cu Cu Cu Cu Cu Cu Cu Cu Cu Cu Cu Cu Cu Cu Cu Cu Cu Cu Cu Cu Cu Cu Cu Cu Cu Cu Cu Cu Cu Cu Cu Cu Cu Cu", "substrate_atoms": 48, "positions_from_the_learned_potential_A": [[2.14, 2.15, 7.26], [4.28, 0.01, 7.21], [0.0, 0.01, 10.2], [2.13, 2.14, 10.17], [2.14, 2.14, 13.18], [0.0, 0.0, 13.18], [0.0, 0.0, 16.2], [2.14, 2.14, 16.2], [2.14, 2.14, 19.23], [0.0, 0.0, 19.23], [0.0, 0.0, 22.25], [2.14, 2.14, 22.25], [2.15, 2.13, 25.22], [4.28, 12.82, 25.23], [4.25, 0.0, 28.1], [2.19, 2.14, 28.37], [2.14, 6.43, 7.26], [4.28, 4.29, 7.21], [0.0, 4.29, 10.2], [2.13, 6.42, 10.17], [2.14, 6.42, 13.18], [0.0, 4.28, 13.18], [0.0, 4.28, 16.2], [2.14, 6.42, 16.2], [2.14, 6.42, 19.23], [0.0, 4.28, 19.23], [0.0, 4.28, 22.25], [2.14, 6.42, 22.25], [2.15, 6.41, 25.22], [4.28, 4.27, 25.2], [0.07, 4.26, 28.07], [2.18, 6.38, 28.37], [2.14, 10.71, 7.26], [4.28, 8.56, 7.21], [0.0, 8.56, 10.2], [2.13, 10.7, 10.17], [2.14, 10.69, 13.18], [4.28, 8.56, 13.18], [4.28, 8.56, 16.2], [2.14, 10.69, 16.2], [2.14, 10.69, 19.23], [4.28, 8.56, 19.23], [4.28, 8.56, 22.25], [2.14, 10.69, 22.25], [2.13, 10.69, 25.22], [4.28, 8.56, 25.23], [4.24, 8.53, 28.11], [2.08, 10.69, 28.5], [2.13, 3.03, 40.79], [2.82, 1.75, 38.77], [1.37, 1.75, 36.73], [2.02, 3.05, 34.7], [2.67, 1.78, 32.7], [1.18, 1.75, 30.48], [2.13, 5.6, 40.79], [2.82, 4.32, 38.77], [1.37, 4.32, 36.73], [2.02, 5.59, 34.7], [2.7, 4.32, 32.63], [1.17, 4.32, 30.71], [4.27, 4.32, 40.79], [0.68, 3.03, 38.77], [3.5, 3.04, 36.73], [4.16, 4.32, 34.68], [0.53, 3.0, 32.63], [3.27, 3.01, 30.55], [2.13, 8.17, 40.79], [2.82, 6.88, 38.77], [1.37, 6.89, 36.73], [2.03, 8.17, 34.7], [2.67, 6.86, 32.7], [1.2, 6.89, 30.5], [4.27, 6.88, 40.79], [0.68, 5.6, 38.77], [3.5, 5.6, 36.73], [4.17, 6.89, 34.69], [0.52, 5.64, 32.63], [3.28, 5.63, 30.53], [2.13, 10.73, 40.79], [2.82, 9.45, 38.77], [1.37, 9.45, 36.73], [2.02, 10.74, 34.71], [2.7, 9.48, 32.69], [1.26, 9.48, 30.59], [4.27, 9.45, 40.79], [0.68, 8.17, 38.77], [3.5, 8.17, 36.73], [4.17, 9.45, 34.69], [0.59, 8.17, 32.62], [3.33, 8.15, 30.77], [2.13, 0.47, 40.79], [2.82, 12.02, 38.77], [1.37, 12.02, 36.73], [2.03, 0.47, 34.7], [2.7, 11.99, 32.68], [1.26, 11.98, 30.59], [4.27, 12.02, 40.79], [0.68, 10.73, 38.77], [3.5, 10.74, 36.73], [4.17, 12.02, 34.69], [0.54, 10.74, 32.64], [3.39, 10.73, 30.52], [4.27, 1.75, 40.79], [0.68, 0.47, 38.77], [3.5, 0.47, 36.73], [4.17, 1.75, 34.69], [0.58, 0.47, 32.61], [3.32, 0.49, 30.75]], "relaxed_positions_A": [[2.14, 2.15, 7.26], [4.28, 0.01, 7.21], [0.0, 0.01, 10.2], [2.13, 2.14, 10.17], [2.14, 2.14, 13.18], [0.0, 0.0, 13.18], [0.0, 0.0, 16.2], [2.14, 2.14, 16.2], [2.14, 2.14, 19.23], [0.0, 0.0, 19.23], [0.0, 0.0, 22.25], [2.14, 2.14, 22.25], [2.13, 2.14, 25.23], [4.26, 12.82, 25.26], [4.21, 0.02, 28.14], [2.13, 2.16, 28.37], [2.14, 6.43, 7.26], [4.28, 4.29, 7.21], [0.0, 4.29, 10.2], [2.13, 6.42, 10.17], [2.14, 6.42, 13.18], [0.0, 4.28, 13.18], [0.0, 4.28, 16.2], [2.14, 6.42, 16.2], [2.14, 6.42, 19.23], [0.0, 4.28, 19.23], [0.0, 4.28, 22.25], [2.14, 6.42, 22.25], [2.12, 6.42, 25.23], [4.26, 4.28, 25.23], [0.01, 4.28, 28.11], [2.13, 6.4, 28.38], [2.14, 10.71, 7.26], [4.28, 8.56, 7.21], [0.0, 8.56, 10.2], [2.13, 10.7, 10.17], [2.14, 10.69, 13.18], [4.28, 8.56, 13.18], [4.28, 8.56, 16.2], [2.14, 10.69, 16.2], [2.14, 10.69, 19.23], [4.28, 8.56, 19.23], [4.28, 8.56, 22.25], [2.14, 10.69, 22.25], [2.12, 10.69, 25.23], [4.26, 8.57, 25.26], [4.2, 8.54, 28.14], [2.07, 10.7, 28.55], [2.16, 3.03, 40.9], [2.85, 1.75, 38.87], [1.39, 1.75, 36.84], [2.05, 3.04, 34.79], [2.68, 1.77, 32.78], [1.21, 1.76, 30.52], [2.16, 5.6, 40.9], [2.85, 4.31, 38.87], [1.39, 4.32, 36.84], [2.05, 5.59, 34.79], [2.7, 4.32, 32.71], [1.19, 4.32, 30.77], [4.3, 4.31, 40.9], [0.71, 3.03, 38.87], [3.53, 3.03, 36.84], [4.2, 4.32, 34.76], [0.54, 3.0, 32.69], [3.29, 3.0, 30.64], [2.16, 8.16, 40.9], [2.85, 6.88, 38.87], [1.39, 6.88, 36.84], [2.06, 8.17, 34.79], [2.68, 6.86, 32.78], [1.21, 6.87, 30.53], [4.3, 6.88, 40.9], [0.71, 5.6, 38.87], [3.53, 5.6, 36.84], [4.2, 6.89, 34.77], [0.54, 5.63, 32.7], [3.3, 5.63, 30.62], [2.16, 10.73, 40.9], [2.85, 9.45, 38.87], [1.39, 9.45, 36.84], [2.05, 10.73, 34.8], [2.71, 9.48, 32.77], [1.28, 9.47, 30.65], [4.3, 9.45, 40.9], [0.71, 8.16, 38.87], [3.53, 8.17, 36.84], [4.21, 9.44, 34.78], [0.61, 8.17, 32.69], [3.35, 8.15, 30.85], [2.16, 0.46, 40.9], [2.85, 12.01, 38.87], [1.39, 12.02, 36.84], [2.06, 0.46, 34.79], [2.71, 11.99, 32.76], [1.28, 11.99, 30.66], [4.3, 12.01, 40.9], [0.71, 10.73, 38.87], [3.53, 10.73, 36.84], [4.2, 12.02, 34.77], [0.56, 10.73, 32.71], [3.41, 10.73, 30.59], [4.3, 1.75, 40.9], [0.71, 0.46, 38.87], [3.53, 0.47, 36.84], [4.2, 1.74, 34.77], [0.6, 0.47, 32.69], [3.35, 0.49, 30.84]], "largest_force_eV_per_A": 0.032}, "notes_on_the_results": {"known_limit": "Against measurements of liquid metals on crystals with a gap, this method's works of separation did worse than predicting no change. They are those of ideal, clean faces, and can be many times the measured ones, above all on diamond, SiC and nitrides. Our DFT code often warns that a k-mesh, which is shifted off Γ, lacks the crystal's symmetry. For 107 bulk crystals with that warning, the HSE06 gaps were within 0.1 eV of VASP's. Its effect on the slabs is untested. ", "warnings": ["r²SCAN all but closes LaP's gap, so its edges are less sure.", "The Fermi level has reached r²SCAN's own conduction band, whose carriers hold it back, so the barriers are less sure. The edges are read just behind the relaxed atoms.", "A negative barrier's size isn't reliable, since the edges were corrected after the charge had settled, and the k-mesh misses the band's extremum. It means that there is little or no barrier, and that the other is about the gap."]}, "run_times": ["structure search with the learned potential PET-MAD and D3 (108 atoms): 123 s on 16 vCPUs (AMD EPYC).", "r²SCAN+rVV10 potentials and edges of a bulk crystal in our DFT code (2 atoms): 5 s on 16 vCPUs (AMD EPYC).", "HSE06 band edges of a bulk crystal in our DFT code (2 atoms): 6 s on 16 vCPUs (AMD EPYC).", "r²SCAN+rVV10 relaxation of a slab in our DFT code, 3 runs (48 to 108 atoms): 30 to 590 s each on 16 vCPUs (AMD EPYC, Intel Xeon).", "r²SCAN+rVV10 single point of a slab in our DFT code (108 atoms): 324 s on 60 vCPUs (AMD EPYC).", "r²SCAN+rVV10 single point of a slab in our DFT code, 2 runs (48 to 60 atoms): 37 to 272 s each on 16 vCPUs (AMD EPYC, Intel Xeon)."]}